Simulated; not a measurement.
{"title": "A molecule parts over two of the surface's atoms (the etchant: HCl; the proton's relay: none; the surface: bare monoclinic HfO₂(-111); the earlier steps: 3 × HCl on one Hf; the atoms to which its halves are drawn: Hf and O)", "sort": "a molecule parts over two of the surface's atoms", "series": [{"series": "A molecule parts over two of the surface's atoms (the etchant: HCl; the proton's relay: none; the earlier steps: 3 × HCl on one cation; the atoms to which its halves are drawn: a cation and O)", "what_changes": "the surface and its site", "here": "bare monoclinic HfO₂(-111); Hf and O"}, {"series": "A molecule parts over two of the surface's atoms (the etchant: HCl; the proton's relay: none; the surface: bare monoclinic HfO₂(-111); the atoms to which its halves are drawn: Hf and O; the earlier steps' gas: HCl)", "what_changes": "the number of earlier steps on that atom", "here": "3"}, {"series": "A molecule parts over two of the surface's atoms (the etchant: HX; the proton's relay: none; the surface: bare monoclinic HfO₂(-111); the earlier steps: 3 × HX on one Hf; the atoms to which its halves are drawn: Hf and O)", "what_changes": "the halogen X", "here": "Cl"}], "method": "The structures were to be converged with r²SCAN+rVV10 on a slab, in the DFT code, after any search for them with a learned potential.", "no_result": "The potential found no product of an earlier step that holds together. ", "run_times": ["search for the lowest product with the learned potential PET-MAD and D3(BJ), 4 runs (110 to 114 atoms): 357 to 552 s each on 16 vCPUs (AMD EPYC).", "r²SCAN+rVV10 relaxation, with the learned potential PET-MAD choosing the steps, 7 runs (108 to 112 atoms): 37 to 124 s each on 16 vCPUs (AMD EPYC, Intel Xeon).", "r²SCAN+rVV10 single point, with a search for lower electronic states, 7 runs (108 to 112 atoms): 70 to 154 s each on 16 vCPUs (AMD EPYC).", "r²SCAN+rVV10 relaxation of a molecule in the DFT code, with the learned potential PET-MAD choosing the steps (2 atoms): 11 s on 8 vCPUs (AMD EPYC).", "r²SCAN+rVV10 single point of a molecule in the DFT code, with a search for lower electronic states (2 atoms): 15 s on 8 vCPUs (AMD EPYC)."]}